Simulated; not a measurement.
{"formula": "Ba3YScS6", "space_group": "R-3c", "property": "Bader charges", "method": {"name": "r²SCAN+rVV10, with Bader's analysis of the density", "program": "our DFT code", "known_error": "In our tests on over 100 crystals, our DFT code's and VASP's mean charges of an element differed by 0.01 e in the median, and by about 0.3 e at most, in perchlorates, where our DFT code's match a calculation with all the electrons."}, "notes": ["A Bader charge is not an oxidation state: in a salt it's usually smaller, and in an alloy it also counts how the atoms share the space.", "Our own script averages the atoms' charges, and gives any maximum of the density on a bond between two like atoms of a non-metal or metalloid to those atoms.", "The remaining notes are on the crystal's structure and ground state.", "The gap in r²SCAN+rVV10 is typically 20 to 30% too narrow, by our tests."], "values": {"mean_charges_e": {"Ba": 1.49, "Y": 1.99, "Sc": 1.85, "S": -1.39}, "mean_basin_volumes_Å3": {"Ba": 26.3, "Y": 15.4, "Sc": 9.9, "S": 30.9}}, "structure": {"cell": {"a": 12.074, "c": 13.773}, "sites": [["Ba", "18e", 0.377, 0, 0.25], ["Y", "6a", 0, 0, 0.25], ["Sc", "6b", 0, 0, 0], ["S", "36f", 0.0244, 0.1798, 0.3847]], "relaxed_in": "r²SCAN+rVV10", "starting_structure": "a guess, made by putting other elements into another crystal's structure, and relaxing or resizing it with learned potentials"}, "ground_state": {"method": "r²SCAN+rVV10", "program": "our DFT code", "energy_above_hull_meV_per_atom": 0, "magnetic_order": "none"}, "run_times": {"this_property": ["Our DFT code, r²SCAN+rVV10 single point with Bader charges (22 atoms, 80 k-points): 11 s on 16 vCPUs (AMD EPYC)."]}}